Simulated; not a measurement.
{"formula": "BaF3", "space_group": "P2_1/m", "property": "Bader charges", "method": {"name": "r²SCAN, with Bader's analysis of the density", "program": "our DFT code", "known_error": "In our tests on over 100 crystals, our DFT code's and VASP's mean charges of an element differed by 0.01 e in the median, and by about 0.3 e at most, in perchlorates, where our DFT code's match a calculation with all the electrons."}, "notes": ["Sites are numbered by element in the order of the structure's list, and are given only where an element's atoms differ by 0.05 e or more.", "A Bader charge is not an oxidation state: in a salt it's usually smaller, and in an alloy it also counts how the atoms share the space.", "Our own script averages the atoms' charges, and gives any maximum of the density on a bond between two like atoms of a non-metal or metalloid to those atoms.", "The remaining notes are on the crystal's structure and ground state.", "Where the moments lie on non-metals, the gap in r²SCAN can be far narrower than a hybrid functional's.", "r²SCAN can choose the wrong magnetic order, or give one to a crystal that really has none."], "caution": "The crystal's structure or ground state is in some doubt; see the notes after the results.", "values": {"mean_charges_e": {"Ba": 1.75, "F": -0.58}, "charges_of_unlike_sites_e": {"F1": -0.38, "F2": -0.54, "F3": -0.82}, "mean_basin_volumes_Å3": {"Ba": 22.3, "F": 13.1}}, "structure": {"cell": {"a": 4.268, "b": 4.587, "c": 6.332, "beta": 95.57}, "sites": [["Ba", "2e", 0.2436, 0.25, 0.2671], ["F", "2e", 0.299, 0.25, 0.7881], ["F", "2e", 0.707, 0.25, 0.9693], ["F", "2e", 0.7734, 0.25, 0.5063]], "relaxed_in": "r²SCAN", "starting_structure": "a guess, made by putting other elements into another crystal's structure, and relaxing or resizing it with learned potentials"}, "ground_state": {"method": "r²SCAN", "program": "our DFT code", "energy_above_hull_meV_per_atom": 6, "magnetic_order": "ferromagnetic", "kind_of_order_is_decided_in_this_method": false}, "notes_on_the_results": {"notes": ["The remaining notes are on the crystal's structure and ground state.", "The crystal's relaxation moved far from the starting structure.", "The magnetic order is undecided, since the lowest states are too close to rank with confidence.", "The gap depends on the order: in r²SCAN and on the same k-points, another state, with opposed spins and no net moment, has a gap that is 0.11 eV wider."]}, "run_times": {"this_property": ["Our DFT code, r²SCAN single point with Bader charges (8 atoms, 288 k-points, spin-polarised): 45 s on 4 vCPUs (AMD EPYC)."]}}